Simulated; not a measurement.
{"formula": "Li(NH3)Cl", "space_group": "Cmc2_1", "property": "effective masses", "method": {"name": "r²SCAN+rVV10 without spin–orbit coupling or phonons, as the bare bands' conductivity masses, averaged over each edge's carriers at 300 K", "program": "The DFT code and BoltzTraP2 26.3.1", "known_error": "In our tests against HSE06 with spin–orbit coupling, r²SCAN's mean masses were 8% off for the electrons of 12 semiconductors and 13% off for the holes of nine, which were mostly too light."}, "notes": ["The layers lie in the ac plane.", "A carrier's mass is the harmonic mean over directions.", "The distance to the next band is the least at one k-point, among the states within 0.1 eV of the edge.", "The remaining notes are on the crystal's structure and ground state.", "The gap in r²SCAN+rVV10 is typically 20 to 30% too narrow, by our tests."], "structure": {"cell": {"a": 3.84, "b": 12.985, "c": 5.496}, "sites": [["Li", "4a", 0, 0.1823, 0], ["N", "4a", 0, 0.07, 0.2539], ["H", "4a", 0, 0.1047, 0.4199], ["H", "8b", 0.2086, 0.0217, 0.2531], ["Cl", "4a", 0, 0.3353, 0.2437]], "relaxed_in": "r²SCAN+rVV10", "starting_structure": "a guess, made by putting other elements into another crystal's structure, and relaxing or resizing it with learned potentials"}, "values": {"electron_mass_mₑ": 0.52, "electron_masses_by_direction_mₑ": {"along b": 0.48, "along a": 0.5, "along c": 0.57}, "electron_mass_within_layers_mₑ": 0.53, "electron_density_of_states_mass_mₑ": 0.51, "effective_density_of_conduction_states_at_300_K_per_cm3": 9.1e+18, "conduction_bottom_at": "Γ", "distance_to_the_next_conduction_band_eV": 1.57, "hole_mass_mₑ": 2.3, "hole_masses_by_direction_mₑ": {"along c": 1.6, "along b": 2.0, "along a": 5.7}, "hole_mass_within_layers_mₑ": 2.6, "hole_density_of_states_mass_mₑ": 2.4, "effective_density_of_valence_states_at_300_K_per_cm3": 9.5e+19, "valence_top_at": "Γ", "distance_to_the_next_valence_band_eV": 0.09}, "ground_state": {"method": "r²SCAN+rVV10", "program": "dft", "energy_above_hull_meV_per_atom": 0, "magnetic_order": "none"}, "run_times": {"this_property": ["r²SCAN+rVV10 single point with band energies, 5 runs (12 atoms, 72 k-points): from 5 s (bands at 83 k-points) to 8 s (bands at 320 k-points) on 16 vCPUs (AMD EPYC), summing to 35 s.", "BoltzTraP2, band interpolation and Boltzmann transport (12 atoms, 5 bands, 360 irreducible k-points): 7 s on 4 vCPUs (AMD EPYC).", "Together these used 9.8 vCPU-minutes."]}}